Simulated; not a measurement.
{"material": "F-43m SiC(110) on P-3m1 MgI₂(0001)", "family": "junctions of semiconductors and insulators", "design": {"substrate": "MgI2", "film": "SiC", "fit": 1}, "method": "One abrupt interface between two stoichiometric slabs in vacuum, at 0 K, with the film strained to the substrate. Indices are on the axes of each space group's standard setting. Each crystal was relaxed beforehand in r²SCAN+rVV10 in VASP. The learned potential PET-MAD ranked its faces and endings, and with D3 chose the arrangement, and but for magnetic metals and some other magnets set the film's thinning and inner displacements and each slab's far face, which DFT holds as they are. r²SCAN+rVV10 in our DFT code (PAW, 480 eV, dipole correction) relaxed up to 6 Å on each side of the interface, and the same atoms of each slab alone, for up to three pairs of endings. The values are those of the pair with the highest work of separation less the cost of its two cuts, which is the potential's less what the bare slabs gain in DFT. Band edges are those of the unstrained bulk crystals in HSE06, plus any spin–orbit shift from r²SCAN in VASP, lined up by the atoms' potentials in each slab's middle, and followed to the interface along any field there.", "check_against_measurements": {"summary": "The valence offsets were compared with published measurements on 103 pairs, whatever face was measured, and the conduction offsets on 40, many of them derived from measured gaps. They were 0.91 and 0.93 eV off (root mean square). Half of the valence offsets were within 0.38 eV, but 19 missed by over 1 eV, and the worst by 3.9 eV. Sorted afterwards, those with a face that is said to be made neutral by a partly filled plane, or with a warning of a field, did no better than predicting no change, and those with a gap of over 6 eV were about 1.2 eV off. The work and the dipole are unchecked. About a fifth of the library was added after this comparison: most of its magnets, ordered alloys and semimetals, every crystal of over 24 atoms, and those with Pr, Nd or a noble gas.", "properties": {"valence offset": {"bar": "missed, with a mean error in a change of 0.92 eV, against a bar of 0.35 and 1.76 for predicting no change", "least_change_taken_as_resolved": "0.95 eV"}, "conduction offset": {"bar": "missed, with a mean error in a change of 0.70 eV, against a bar of 0.35 and 1.42 for predicting no change", "least_change_taken_as_resolved": "0.95 eV"}}}, "known_limit": "Our DFT code often warns that a k-mesh, which is shifted off Γ, lacks the crystal's symmetry. For 107 bulk crystals with that warning, the HSE06 gaps were within 0.1 eV of VASP's. Its effect on the slabs is untested.", "warnings": ["Nothing tests how far the two crystals would react in time, or whether this interface could be grown. Other faces, endings or oxygen contents can give very different values."], "substrate": {"formula": "MgI2", "space_group": "P-3m1", "lattice_lengths_A": [4.155, 4.155, 6.869], "face": "(0001)", "cells_in_the_ending": 1, "outer_planes_before_relaxing": "I, Mg at 1.7 Å", "on_the_relaxed_bare_face": "each element's outermost atom lies at a depth of 0.0 Å for I and 1.7 Å for Mg", "hse06_gap_eV": 4.14, "r2scan_rvv10_gap_without_spin_orbit_coupling_eV": 4.08, "spin_orbit_coupling_included": true, "bare_ionisation_energy_eV": 6.64, "bare_electron_affinity_eV": 2.5}, "film": {"formula": "SiC", "space_group": "F-43m", "lattice_lengths_A": [4.35, 4.35, 4.35], "face": "(110)", "cells_in_the_ending": 1, "outer_planes_before_relaxing": "SiC, SiC at 1.5 Å", "on_the_relaxed_bare_face": "each element's outermost atom lies at a depth of 0.0 Å for C and 0.2 Å for Si", "note": "The lattice lengths are the unstrained crystal's, and the bare levels the strained film's.", "hse06_gap_eV": 2.22, "r2scan_rvv10_gap_without_spin_orbit_coupling_eV": 1.68, "spin_orbit_coupling_included": false, "bare_ionisation_energy_eV": 6.59, "bare_electron_affinity_eV": 4.37}, "fit": "7 cells of SiC(110) on 6 of MgI₂(0001), with [001] along [11-20], in 89.7 Å² and 222 atoms; the film is strained by +0.3% and −4.5% in the plane and +1.5% along its normal", "values": {"valence_offset_eV": 0.35, "conduction_offset_eV": -1.56, "work_of_separation_J_per_m2": 0.24, "shortest_distance_across_A": 3.49, "interface_dipole_eV": 0.31, "alignment": "straddling (type I), with the lower conduction edge in SiC and the higher valence edge in SiC"}, "standard_errors": {}, "definitions": {"valence_offset_eV": "The film's valence edge less the substrate's.", "conduction_offset_eV": "The film's conduction edge less the substrate's.", "work_of_separation_J_per_m2": "The energy to part the interface into two relaxed slabs, with the film still strained.", "shortest_distance_across_A": "The shortest distance between an atom of the substrate and one of the film.", "interface_dipole_eV": "How far joining raises the film's levels against the substrate's, from where a common vacuum level puts them."}, "search": ["the learned potential PET-MAD, with D3's dispersion, relaxed 32 placings, and has a work of separation of 0.21 J/m² for this one", "MgI₂ ends, before relaxing and in one cell of its face, in I, Mg at 1.7 Å", "SiC ends, before relaxing and in one cell of its face, in SiC, SiC at 1.5 Å"], "other_endings": [], "bonding": "shortest distance across 3.49 Å (C–I, the film's atom first); contacts within 1.17 times their covalent radii and 0.7 Å of both atoms' shortest: none", "structure": {"cell_A": [[4.155, 0.0, 0.0], [0.0, 21.592, 0.0], [0.0, 0.0, 51.2]], "symbols": "I Mg I I Mg I I Mg I I Mg I I Mg I I Mg I I Mg I I Mg I I Mg I I Mg I I Mg I I Mg I I Mg I I Mg I I Mg I I Mg I I Mg I I Mg I Si C Si C Si C Si C Si C Si C Si C Si C Si C Si C Si C Si C Si C Si C Si C Si C Si C Si C Si C Si C Si C Si C Si C Si C Si C Si C Si C Si C Si C Si C Si C Si C Si C Si C Si C Si C Si C Si C Si C Si C Si C Si C Si C Si C Si C Si C Si C Si C Si C Si C Si C Si C Si C Si C Si C Si C Si C Si C Si C Si C Si C Si C Si C Si C Si C Si C Si C Si C Si C Si C Si C Si C Si C Si C Si C Si C Si C Si C Si C Si C Si C Si C Si C Si C", "substrate_atoms": 54, "positions_from_the_learned_potential_A": [[2.07, 1.2, 6.83], [4.15, 21.59, 8.48], [4.15, 2.39, 10.15], [2.08, 1.2, 13.67], [0.0, 0.0, 15.33], [4.16, 2.4, 17.0], [2.08, 1.22, 20.49], [0.0, 0.02, 22.15], [0.0, 2.42, 23.8], [4.15, 4.79, 6.83], [2.07, 3.59, 8.48], [2.07, 5.99, 10.15], [4.16, 4.8, 13.67], [2.08, 3.6, 15.33], [2.08, 6.0, 17.0], [4.15, 4.84, 20.54], [2.07, 3.61, 22.18], [2.07, 6.0, 23.92], [2.07, 8.39, 6.83], [4.15, 7.19, 8.48], [4.15, 9.59, 10.15], [2.08, 8.4, 13.67], [4.16, 7.2, 15.33], [4.16, 9.6, 17.0], [2.09, 8.37, 20.52], [0.01, 7.22, 22.22], [0.01, 9.61, 23.79], [4.15, 11.99, 6.83], [2.07, 10.79, 8.48], [2.07, 13.19, 10.15], [-0.0, 12.0, 13.67], [2.08, 10.8, 15.33], [2.08, 13.19, 17.0], [0.0, 11.99, 20.48], [2.08, 10.79, 22.13], [2.07, 13.19, 23.81], [2.07, 15.59, 6.83], [4.15, 14.39, 8.48], [4.15, 16.79, 10.15], [2.08, 15.59, 13.67], [4.16, 14.39, 15.33], [4.16, 16.79, 17.0], [2.08, 15.58, 20.46], [4.15, 14.39, 22.12], [4.15, 16.8, 23.74], [4.15, 19.19, 6.83], [2.07, 17.99, 8.48], [2.07, 20.39, 10.15], [4.16, 19.19, 13.67], [2.08, 17.99, 15.33], [2.08, 20.39, 17.0], [4.15, 19.22, 20.47], [2.07, 18.0, 22.1], [2.07, 20.41, 23.82], [3.1, 10.64, 44.13], [2.29, 9.1, 44.37], [1.24, 9.1, 42.84], [0.21, 10.64, 42.8], [3.31, 10.64, 41.21], [2.26, 9.1, 41.24], [1.24, 9.1, 39.68], [0.19, 10.64, 39.67], [3.31, 10.64, 38.12], [2.27, 9.1, 38.12], [1.24, 9.1, 36.56], [0.19, 10.64, 36.56], [3.31, 10.64, 35.0], [2.27, 9.1, 35.0], [1.24, 9.1, 33.44], [0.19, 10.64, 33.44], [3.31, 10.64, 31.88], [2.27, 9.1, 31.88], [1.23, 9.1, 30.34], [0.19, 10.64, 30.32], [3.32, 10.65, 28.72], [2.29, 9.1, 28.75], [1.01, 9.1, 27.43], [0.21, 10.65, 27.19], [3.1, 13.73, 44.13], [2.29, 12.19, 44.37], [1.24, 12.19, 42.84], [0.21, 13.73, 42.8], [3.31, 13.73, 41.21], [2.26, 12.19, 41.24], [1.24, 12.19, 39.68], [0.19, 13.73, 39.67], [3.31, 13.73, 38.12], [2.27, 12.19, 38.12], [1.24, 12.19, 36.56], [0.19, 13.73, 36.56], [3.31, 13.73, 35.0], [2.27, 12.19, 35.0], [1.24, 12.19, 33.44], [0.19, 13.73, 33.44], [3.31, 13.73, 31.88], [2.27, 12.19, 31.88], [1.23, 12.19, 30.34], [0.19, 13.73, 30.32], [3.32, 13.73, 28.72], [2.29, 12.19, 28.76], [1.01, 12.19, 27.43], [0.2, 13.73, 27.18], [3.1, 16.81, 44.13], [2.29, 15.27, 44.37], [1.24, 15.27, 42.84], [0.21, 16.81, 42.8], [3.31, 16.81, 41.21], [2.26, 15.27, 41.24], [1.24, 15.27, 39.68], [0.19, 16.81, 39.67], [3.31, 16.81, 38.12], [2.27, 15.27, 38.12], [1.24, 15.27, 36.56], [0.19, 16.81, 36.56], [3.31, 16.81, 35.0], [2.27, 15.27, 35.0], [1.24, 15.27, 33.44], [0.19, 16.81, 33.44], [3.31, 16.81, 31.88], [2.27, 15.27, 31.88], [1.23, 15.27, 30.34], [0.19, 16.81, 30.32], [3.32, 16.81, 28.73], [2.29, 15.27, 28.76], [1.01, 15.27, 27.44], [0.21, 16.81, 27.21], [3.1, 19.9, 44.13], [2.29, 18.35, 44.37], [1.24, 18.36, 42.84], [0.21, 19.9, 42.8], [3.31, 19.9, 41.21], [2.26, 18.36, 41.24], [1.24, 18.35, 39.68], [0.19, 19.9, 39.67], [3.31, 19.9, 38.12], [2.27, 18.36, 38.12], [1.24, 18.36, 36.56], [0.19, 19.9, 36.56], [3.31, 19.9, 35.0], [2.27, 18.36, 35.0], [1.24, 18.36, 33.44], [0.19, 19.9, 33.44], [3.31, 19.9, 31.88], [2.27, 18.36, 31.88], [1.23, 18.36, 30.35], [0.19, 19.9, 30.32], [3.32, 19.9, 28.72], [2.29, 18.36, 28.76], [1.01, 18.36, 27.44], [0.2, 19.89, 27.18], [3.1, 1.39, 44.13], [2.29, 21.44, 44.37], [1.24, 21.44, 42.84], [0.21, 1.39, 42.8], [3.31, 1.39, 41.21], [2.26, 21.44, 41.24], [1.24, 21.44, 39.68], [0.19, 1.39, 39.67], [3.31, 1.39, 38.12], [2.27, 21.44, 38.12], [1.24, 21.44, 36.56], [0.19, 1.39, 36.56], [3.31, 1.39, 35.0], [2.27, 21.44, 35.0], [1.24, 21.44, 33.44], [0.19, 1.39, 33.44], [3.31, 1.39, 31.88], [2.27, 21.44, 31.88], [1.23, 21.44, 30.34], [0.19, 1.39, 30.31], [3.32, 1.39, 28.72], [2.29, 21.44, 28.76], [1.02, 21.44, 27.43], [0.21, 1.39, 27.19], [3.1, 4.48, 44.13], [2.29, 2.93, 44.37], [1.24, 2.93, 42.84], [0.21, 4.47, 42.8], [3.31, 4.48, 41.21], [2.26, 2.93, 41.24], [1.24, 2.93, 39.68], [0.19, 4.47, 39.67], [3.31, 4.47, 38.12], [2.27, 2.93, 38.12], [1.24, 2.93, 36.56], [0.19, 4.47, 36.56], [3.31, 4.47, 35.0], [2.27, 2.93, 35.0], [1.24, 2.93, 33.44], [0.19, 4.47, 33.44], [3.31, 4.48, 31.87], [2.27, 2.93, 31.88], [1.23, 2.93, 30.34], [0.19, 4.48, 30.31], [3.32, 4.48, 28.71], [2.29, 2.93, 28.75], [1.01, 2.93, 27.43], [0.2, 4.47, 27.17], [3.1, 7.56, 44.13], [2.29, 6.02, 44.37], [1.24, 6.02, 42.84], [0.21, 7.56, 42.8], [3.31, 7.56, 41.21], [2.26, 6.02, 41.24], [1.24, 6.02, 39.68], [0.19, 7.56, 39.67], [3.31, 7.56, 38.12], [2.27, 6.02, 38.12], [1.24, 6.02, 36.56], [0.19, 7.56, 36.56], [3.31, 7.56, 35.0], [2.27, 6.02, 35.0], [1.24, 6.02, 33.44], [0.19, 7.56, 33.44], [3.32, 7.56, 31.87], [2.27, 6.02, 31.88], [1.23, 6.02, 30.33], [0.18, 7.56, 30.31], [3.32, 7.56, 28.71], [2.28, 6.02, 28.74], [1.02, 6.02, 27.39], [0.21, 7.56, 27.17]], "relaxed_positions_A": [[2.07, 1.2, 6.83], [4.15, 21.59, 8.48], [4.15, 2.39, 10.15], [2.08, 1.2, 13.67], [0.0, 0.0, 15.33], [4.16, 2.4, 17.0], [2.08, 1.22, 20.48], [0.0, 0.03, 22.16], [-0.01, 2.43, 23.79], [4.15, 4.79, 6.83], [2.07, 3.59, 8.48], [2.07, 5.99, 10.15], [4.16, 4.8, 13.67], [2.08, 3.6, 15.33], [2.08, 6.0, 17.0], [4.14, 4.84, 20.52], [2.06, 3.62, 22.16], [2.08, 6.0, 23.91], [2.07, 8.39, 6.83], [4.15, 7.19, 8.48], [4.15, 9.59, 10.15], [2.08, 8.4, 13.67], [4.16, 7.2, 15.33], [4.16, 9.6, 17.0], [2.08, 8.37, 20.5], [0.01, 7.2, 22.21], [-0.01, 9.6, 23.79], [4.15, 11.99, 6.83], [2.07, 10.79, 8.48], [2.07, 13.19, 10.15], [0.0, 12.0, 13.67], [2.08, 10.8, 15.33], [2.08, 13.19, 17.0], [-0.01, 11.99, 20.47], [2.07, 10.79, 22.13], [2.08, 13.18, 23.83], [2.07, 15.59, 6.83], [4.15, 14.39, 8.48], [4.15, 16.79, 10.15], [2.08, 15.59, 13.67], [4.16, 14.39, 15.33], [4.16, 16.79, 17.0], [2.07, 15.57, 20.45], [4.16, 14.38, 22.13], [4.14, 16.81, 23.73], [4.15, 19.19, 6.83], [2.07, 17.99, 8.48], [2.07, 20.39, 10.15], [4.16, 19.19, 13.67], [2.08, 17.99, 15.33], [2.08, 20.39, 17.0], [4.15, 19.23, 20.46], [2.06, 18.0, 22.09], [2.08, 20.42, 23.83], [3.1, 10.65, 44.16], [2.29, 9.1, 44.4], [1.24, 9.1, 42.87], [0.22, 10.64, 42.83], [3.31, 10.65, 41.24], [2.27, 9.1, 41.27], [1.24, 9.1, 39.71], [0.2, 10.64, 39.7], [3.32, 10.64, 38.15], [2.27, 9.1, 38.15], [1.24, 9.1, 36.59], [0.19, 10.64, 36.59], [3.32, 10.64, 35.03], [2.27, 9.1, 35.03], [1.24, 9.1, 33.47], [0.19, 10.64, 33.47], [3.32, 10.64, 31.9], [2.27, 9.1, 31.91], [1.23, 9.1, 30.36], [0.19, 10.64, 30.34], [3.32, 10.65, 28.74], [2.29, 9.1, 28.77], [1.03, 9.11, 27.43], [0.2, 10.65, 27.2], [3.1, 13.73, 44.16], [2.29, 12.19, 44.4], [1.24, 12.19, 42.87], [0.22, 13.73, 42.83], [3.31, 13.73, 41.24], [2.27, 12.19, 41.27], [1.24, 12.19, 39.71], [0.2, 13.73, 39.7], [3.32, 13.73, 38.15], [2.27, 12.19, 38.15], [1.24, 12.19, 36.59], [0.19, 13.73, 36.59], [3.32, 13.73, 35.03], [2.27, 12.19, 35.03], [1.24, 12.19, 33.47], [0.19, 13.73, 33.47], [3.32, 13.73, 31.9], [2.27, 12.19, 31.91], [1.23, 12.19, 30.36], [0.19, 13.73, 30.34], [3.32, 13.73, 28.74], [2.29, 12.19, 28.78], [1.04, 12.19, 27.43], [0.19, 13.74, 27.19], [3.1, 16.81, 44.16], [2.29, 15.27, 44.4], [1.24, 15.27, 42.87], [0.22, 16.81, 42.83], [3.31, 16.81, 41.24], [2.27, 15.27, 41.27], [1.24, 15.27, 39.71], [0.2, 16.81, 39.7], [3.32, 16.81, 38.15], [2.27, 15.27, 38.15], [1.24, 15.27, 36.59], [0.19, 16.81, 36.59], [3.32, 16.81, 35.03], [2.27, 15.27, 35.03], [1.24, 15.27, 33.47], [0.19, 16.81, 33.47], [3.32, 16.81, 31.91], [2.28, 15.27, 31.91], [1.23, 15.27, 30.37], [0.19, 16.81, 30.35], [3.32, 16.81, 28.75], [2.29, 15.27, 28.79], [1.03, 15.27, 27.45], [0.2, 16.81, 27.21], [3.1, 19.9, 44.16], [2.29, 18.36, 44.4], [1.24, 18.36, 42.87], [0.22, 19.9, 42.83], [3.31, 19.9, 41.24], [2.27, 18.36, 41.27], [1.24, 18.36, 39.71], [0.2, 19.9, 39.7], [3.32, 19.9, 38.15], [2.27, 18.36, 38.15], [1.24, 18.36, 36.59], [0.19, 19.9, 36.59], [3.32, 19.9, 35.03], [2.27, 18.36, 35.03], [1.24, 18.36, 33.47], [0.19, 19.9, 33.47], [3.32, 19.9, 31.9], [2.28, 18.36, 31.91], [1.23, 18.36, 30.37], [0.19, 19.9, 30.34], [3.32, 19.9, 28.74], [2.29, 18.36, 28.79], [1.03, 18.36, 27.45], [0.19, 19.89, 27.2], [3.1, 1.39, 44.16], [2.29, 21.44, 44.4], [1.24, 21.44, 42.87], [0.22, 1.39, 42.83], [3.31, 1.39, 41.24], [2.27, 21.44, 41.27], [1.24, 21.44, 39.71], [0.2, 1.39, 39.7], [3.32, 1.39, 38.15], [2.27, 21.44, 38.15], [1.24, 21.44, 36.59], [0.19, 1.39, 36.59], [3.32, 1.39, 35.03], [2.27, 21.44, 35.03], [1.24, 21.44, 33.47], [0.19, 1.39, 33.47], [3.32, 1.39, 31.9], [2.27, 21.44, 31.91], [1.23, 21.44, 30.36], [0.19, 1.39, 30.34], [3.32, 1.39, 28.74], [2.29, 21.44, 28.78], [1.04, 21.43, 27.43], [0.2, 1.38, 27.2], [3.1, 4.48, 44.16], [2.29, 2.93, 44.4], [1.24, 2.93, 42.87], [0.22, 4.48, 42.83], [3.31, 4.48, 41.24], [2.27, 2.93, 41.27], [1.24, 2.93, 39.71], [0.2, 4.48, 39.7], [3.32, 4.48, 38.15], [2.27, 2.93, 38.15], [1.24, 2.93, 36.59], [0.19, 4.48, 36.59], [3.32, 4.48, 35.03], [2.27, 2.93, 35.03], [1.24, 2.93, 33.47], [0.19, 4.48, 33.47], [3.32, 4.48, 31.9], [2.27, 2.93, 31.91], [1.23, 2.93, 30.36], [0.19, 4.48, 30.33], [3.32, 4.48, 28.73], [2.29, 2.93, 28.77], [1.03, 2.93, 27.43], [0.19, 4.47, 27.18], [3.1, 7.56, 44.16], [2.29, 6.02, 44.4], [1.24, 6.02, 42.87], [0.22, 7.56, 42.83], [3.31, 7.56, 41.24], [2.27, 6.02, 41.27], [1.24, 6.02, 39.71], [0.2, 7.56, 39.7], [3.32, 7.56, 38.15], [2.27, 6.02, 38.15], [1.24, 6.02, 36.59], [0.19, 7.56, 36.59], [3.32, 7.56, 35.03], [2.27, 6.02, 35.03], [1.24, 6.02, 33.47], [0.19, 7.56, 33.47], [3.32, 7.56, 31.9], [2.27, 6.02, 31.9], [1.23, 6.02, 30.35], [0.19, 7.56, 30.33], [3.32, 7.56, 28.72], [2.29, 6.02, 28.76], [1.04, 6.02, 27.4], [0.19, 7.57, 27.18]], "largest_force_eV_per_A": 0.015}, "run_times": ["structure search with the learned potential PET-MAD and D3 (222 atoms): 497 s on 16 vCPUs (AMD EPYC).", "r²SCAN+rVV10 potentials and edges of a bulk crystal in our DFT code, 2 runs (2 to 3 atoms): 5 to 6 s each on 16 vCPUs (AMD EPYC, Intel Xeon).", "HSE06 band edges of a bulk crystal in our DFT code, 2 runs (2 to 3 atoms): 6 to 8 s each on 16 vCPUs (AMD EPYC, Intel Xeon).", "r²SCAN+rVV10 relaxation of a slab in our DFT code, 3 runs (54 to 222 atoms): 46 to 1,124 s each on 16 vCPUs (AMD EPYC).", "r²SCAN+rVV10 single point of a slab in our DFT code, 3 runs (54 to 222 atoms): 115 to 443 s each on 16 vCPUs (AMD EPYC, Intel Xeon)."]}